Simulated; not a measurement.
{"formula": "Ti2Se9", "space_group": "P-1", "property": "orbital make-up of the electronic states", "method": {"name": "r²SCAN+rVV10, with Löwdin's projections of the states", "program": "our DFT code", "known_error": "In our tests on 61 crystals, our DFT code and VASP agreed within 0.05 eV on a centre and 1 point on a share nine times in ten, but another choice of orbitals often changes a share by 10 to 60% of itself, and typically moves a centre by 0.1 eV, or by 0.3 for an early metal's d and 0.7 for a metal's p."}, "notes": ["Our DFT code projects the states on free atoms' orbitals, made orthogonal by Löwdin's method, and our own script averages over energy, so counts and shares are approximate.", "A shell's centre is the mean energy of the middle 80% of its filled states, over all its element's atoms, and its marks are the means around their 10% and 90% points. Its count includes its share of the bonds, so a formally empty shell has one too.", "Energies are from the valence-band top, and states are counted down to −17 eV. A shell may have gaps between its marks, so its centre is a mean and needn't be a level. Weight in a distant band can pull a mark far out, and the centre too.", "The shares of the highest filled and the lowest empty state are means over any states that are degenerate with them. Those within 0.3 eV can differ, since a flatter band nearby can outweigh that state.", "The rest of the states lies in shells that aren't named, such as most elements' outer s, or in no orbital, as between the atoms. Most metals' empty p shells aren't projected on, so their neighbours' counts and shares take in part of that weight.", "These states are calculated without spin–orbit coupling, which would split Se 4p."], "caution": "The crystal's structure or ground state is in some doubt; see the notes after the results.", "values": {"filled_shells": {"Ti 3d": {"electrons_per_atom": 2.8, "centre_eV": -2.01, "lower_mark_eV": -7.1, "upper_mark_eV": -0.4}, "Se 4p": {"electrons_per_atom": 4.2, "centre_eV": -2.82, "lower_mark_eV": -5.7, "upper_mark_eV": -0.6}}, "shares_within_0.3_eV_of_the_valence_band_top_percent": {"Se 4p": 76, "Ti 3d": 22, "the rest": 2}, "shares_within_0.3_eV_of_the_conduction_band_bottom_percent": {"Ti 3d": 76, "Se 4p": 19, "the rest": 4}, "shares_of_the_highest_filled_state_percent": {"Se 4p": 80, "Ti 3d": 18, "the rest": 2}, "shares_of_the_lowest_empty_state_percent": {"Ti 3d": 80, "Se 4p": 16, "the rest": 4}}, "structure": {"cell": {"a": 8.189, "b": 8.294, "c": 8.43, "alpha": 97.52, "beta": 95.21, "gamma": 91.06}, "sites": [["Ti", "2i", 0.0893, 0.1491, 0.1152], ["Ti", "2i", 0.4052, 0.3899, 0.3499], ["Se", "2i", 0.052, 0.5897, 0.7731], ["Se", "2i", 0.0812, 0.8414, 0.1611], ["Se", "2i", 0.1125, 0.281, 0.4156], ["Se", "2i", 0.1638, 0.0224, 0.8252], ["Se", "2i", 0.2258, 0.4277, 0.0881], ["Se", "2i", 0.3116, 0.6641, 0.508], ["Se", "2i", 0.4079, 0.0942, 0.1949], ["Se", "2i", 0.468, 0.3154, 0.6459], ["Se", "2i", 0.4758, 0.6923, 0.9214]], "relaxed_in": "r²SCAN+rVV10", "starting_structure": "a guess, made by putting other elements into another crystal's structure, and relaxing or resizing it with learned potentials"}, "ground_state": {"method": "r²SCAN+rVV10", "program": "our DFT code", "energy_above_hull_meV_per_atom": 26, "magnetic_order": "none"}, "notes_on_the_results": {"notes": ["The remaining notes are on the crystal's structure and ground state.", "At its size, the gap in r²SCAN+rVV10 is typically 20 to 40% too narrow, by our tests, and can be under half the real one."]}, "run_times": {"this_property": ["Our DFT code, r²SCAN+rVV10 single point with density of states (22 atoms, 4×4×4 k-mesh, 7×7×7 k-mesh for the density of states): 2.2 min on 16 vCPUs (AMD EPYC)."]}}